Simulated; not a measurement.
{"subject": "Segregation of Ge to the (21-31) twin boundary of Ru (hcp)", "series": ["Guests at the (21-31) twin boundary of Ru (hcp), in which the guest changes", "Ge at the grain boundaries of Ru (hcp), in which the boundary changes", "Ge at the (21-31) twin boundary of hcp metals, in which the host changes"], "method": "Plane-wave PAW r²SCAN, at a cutoff of 450 eV, with no spin–orbit coupling, zero-point energy or entropy. The periodic cell has 168 sites and one guest for every 0.93 nm² of the boundary, 8.9 Å from its images. Its size is fixed, and its second boundary, whose atoms are held, is 12.4 Å away. The learned potential PET-MAD proposed forms at the boundary from 31 starts. r²SCAN relaxed 7 of those forms, mostly the likeliest to be lowest. The perfect crystal, in a cell of 96 sites, was searched likewise. The starts had the guest both on sites and in holes, and an atom that it replaces goes to the perfect crystal. A guest beside a vacancy wasn't tried, and a large one may lie lower there. Relaxations ran to 0.015 eV/Å, looser than the program's default, on 4 k-points with a Gaussian smearing of 0.25 eV. Each energy is a single point on 25 k-points, at a smearing of 0.15 eV, with a search for lower electronic states, extrapolated to no smearing. In those the program solves a few k-points and interpolates to the rest, which isn't its default, and the search's trials take a coarser mesh. The other cells' meshes are about as dense. The other methods are such single points on r²SCAN's lowest structures, scaled to their own volume of Ru: PBEsol (360 eV, lengths × 0.9954) and RPBE (360 eV, lengths × 1.0116). Neighbours are an element's atoms up to 1.25 times as far as its nearest. A segregation energy is a form's energy less that of the guest's lowest form in the perfect crystal, so a negative one means that the boundary binds it. Whether the guest would dissolve or precipitate isn't tested.", "known_errors": "In our tests on 14 cases in metals, twice the area moved the lowest segregation energy by 0.04 eV on average (6% of the mean size, and at most 0.20 eV), and the change in the work of separation by 0.05 eV on average (5% of the mean size, and at most 0.39 eV). Harder searches on other potentials found a form over 0.05 eV lower, in the bulk or at the boundary, in none of 40 random cases, and on the faces in 1 of 40.", "lab_check": "This sort missed its lab check, of segregation energies in metals. Differences between guests' enthalpies in one metal were off by 0.43 eV, or 139% of their measured size. The median of three of our higher-energy boundaries stood for a polycrystal. Ours is the lowest site's energy at 0 K, while a measurement is made hot, and averages over many sites.", "clean_boundary": {"method": "r²SCAN", "crystal": "hcp", "disorientation_deg": 31.92, "energy_J_m2": 1.965, "excess_volume_A": 0.3, "work_of_separation_J_m2": 5.08, "roomiest_hole_radius_A": 2.09, "roomiest_hole_radius_in_the_bulk_A": 1.89, "repeat_in_coincidence_cells": 1, "found_by": "A search of 1,665 trials on interatomic potentials, ranked by the learned PET-MAD, varied the grains' slide, the boundary's number of atoms and its repeat, at the crystal's composition. r²SCAN relaxed the lowest candidates, and this is the lowest of those that ended soundly, or the simplest that ties with it."}, "in_the_perfect_crystal": [{"form": "in place of Ru", "r²SCAN": {"site_without_the_guest": {"neighbours": "12 Ru at a mean 2.67 Å", "Voronoi_volume_A3": 13.5}, "guest_to_neighbours_A": {"Ru": [2.66, 2.66, 2.66, 2.66, 2.66, 2.66, 2.73, 2.73, 2.73, 2.73, 2.73, 2.73]}, "guest_Voronoi_volume_A3": 13.9, "largest_move_of_the_host_A": 0.03, "guest_Bader_charge_e": 0.19}}], "at_the_boundary": [{"form": "in place of Ru, 0.9 Å from the plane", "such_places_per_nm2": 3.21, "r²SCAN": {"site_without_the_guest": {"neighbours": "10 Ru at a mean 2.63 Å", "Voronoi_volume_A3": 14.2}, "guest_to_neighbours_A": {"Ru": [2.4, 2.54, 2.55, 2.58, 2.62, 2.63, 2.65, 2.76, 2.8, 2.82]}, "guest_Voronoi_volume_A3": 14.1, "largest_move_of_the_host_A": 0.07, "guest_Bader_charge_e": 0.19, "segregation_energy_eV": -1.05}}, {"form": "in place of Ru, 1.3 Å from the plane", "such_places_per_nm2": 3.21, "r²SCAN": {"site_without_the_guest": {"neighbours": "10 Ru at a mean 2.61 Å", "Voronoi_volume_A3": 13.8}, "guest_to_neighbours_A": {"Ru": [2.38, 2.5, 2.58, 2.58, 2.62, 2.62, 2.62, 2.65, 2.65, 2.96]}, "guest_Voronoi_volume_A3": 13.8, "largest_move_of_the_host_A": 0.14, "guest_Bader_charge_e": 0.2, "segregation_energy_eV": -1.0}}, {"form": "in place of Ru, 0.6 Å from the plane (the roomiest site)", "such_places_per_nm2": 3.21, "r²SCAN": {"site_without_the_guest": {"neighbours": "10 Ru at a mean 2.72 Å", "Voronoi_volume_A3": 15.6}, "guest_to_neighbours_A": {"Ru": [2.51, 2.51, 2.64, 2.66, 2.69, 2.72, 2.8, 2.82, 2.96, 3.07]}, "guest_Voronoi_volume_A3": 15.9, "largest_move_of_the_host_A": 0.08, "guest_Bader_charge_e": 0.2, "segregation_energy_eV": -0.84}}, {"form": "in place of Ru, 0.6 Å from the plane", "such_places_per_nm2": 3.21, "r²SCAN": {"site_without_the_guest": {"neighbours": "10 Ru at a mean 2.65 Å", "Voronoi_volume_A3": 14.7}, "guest_to_neighbours_A": {"Ru": [2.46, 2.58, 2.6, 2.62, 2.63, 2.66, 2.67, 2.75, 2.83, 2.83]}, "guest_Voronoi_volume_A3": 14.8, "largest_move_of_the_host_A": 0.07, "guest_Bader_charge_e": 0.17, "segregation_energy_eV": -0.8}}, {"form": "in place of Ru, 1.7 Å from the plane", "such_places_per_nm2": 3.21, "r²SCAN": {"site_without_the_guest": {"neighbours": "11 Ru at a mean 2.63 Å", "Voronoi_volume_A3": 13.3}, "guest_to_neighbours_A": {"Ru": [2.46, 2.55, 2.57, 2.59, 2.61, 2.62, 2.63, 2.68, 2.72, 2.72, 2.94]}, "guest_Voronoi_volume_A3": 13.4, "largest_move_of_the_host_A": 0.11, "guest_Bader_charge_e": 0.17, "segregation_energy_eV": -0.73}}, {"form": "in place of Ru, 1.4 Å from the plane", "such_places_per_nm2": 3.21, "r²SCAN": {"site_without_the_guest": {"neighbours": "10 Ru at a mean 2.61 Å", "Voronoi_volume_A3": 13.9}, "guest_to_neighbours_A": {"Ru": [2.5, 2.58, 2.59, 2.6, 2.61, 2.61, 2.62, 2.65, 2.67, 2.76]}, "guest_Voronoi_volume_A3": 14.0, "largest_move_of_the_host_A": 0.07, "guest_Bader_charge_e": 0.14, "segregation_energy_eV": -0.71}}, {"form": "in place of Ru, 3.1 Å from the plane (the tightest site)", "such_places_per_nm2": 3.21, "r²SCAN": {"site_without_the_guest": {"neighbours": "12 Ru at a mean 2.65 Å", "Voronoi_volume_A3": 13.2}, "guest_to_neighbours_A": {"Ru": [2.58, 2.58, 2.6, 2.6, 2.65, 2.67, 2.69, 2.7, 2.73, 2.74, 2.76, 2.76]}, "guest_Voronoi_volume_A3": 13.4, "largest_move_of_the_host_A": 0.07, "guest_Bader_charge_e": 0.19, "segregation_energy_eV": -0.21}}], "lowest_form": {"segregation_energy_eV": {"r²SCAN": -1.05, "PBEsol": -1.08, "RPBE": -0.98}, "agreement": "The methods agree on the sign. In r²SCAN, PBEsol and RPBE the boundary binds the guest. They span 0.10 eV, or 9% of the largest."}, "cohesion": {"method": "The cell is parted at the weakest cut that was found for the clean boundary (others may be as weak) by 13 Å of vacuum, with a dipole correction, and relaxed. The change in the work of separation is the guest's energy on the faces less that in its lowest form at the boundary (Rice and Wang's measure), so a positive one strengthens it and a negative one embrittles it. This is ideal brittle parting, with no plasticity, and it matters only as far as the guest gathers there. r²SCAN relaxed 3 of the potential's forms on the faces.", "lab_check": "This sort passed its lab check, of the sign of a guest's effect on cohesion in metals. Most of those measurements are loose, and the size of the change is unchecked.", "doubts": ["Some of these results are doubtful; see the notes after them."], "with_the_guest_in_its_lowest_form_on_or_just_under_either_face": {"form": "added, 0.7 Å beyond the outermost plane of a face", "r²SCAN": {"guest_to_neighbours_A": {"Ru": [2.56, 2.58, 2.59, 2.6, 2.65, 2.68]}, "largest_move_of_the_host_A": 0.07, "guest_Bader_charge_e": 0.02, "change_in_work_function_eV": 0.14, "segregation_energy_eV": -2.5}, "change_in_work_of_separation_eV_per_guest": {"r²SCAN": -1.45, "PBEsol": -1.45, "RPBE": -1.31}, "at_this_coverage": {"r²SCAN": {"J_m2": -0.25, "percent_of_the_clean_work": -4.9}}, "agreement": "The methods agree on the sign. In r²SCAN, PBEsol and RPBE it lowers the work of separation of the boundary. They span 0.14 eV, or 10% of the largest."}, "with_the_guest_left_where_that_cut_finds_it": {"form": "in place of Ru, in the outermost plane of a face", "r²SCAN": {"site_without_the_guest": {"neighbours": "7 Ru at a mean 2.62 Å"}, "guest_to_neighbours_A": {"Ru": [2.57, 2.61, 2.63, 2.64, 2.66, 2.66, 2.71]}, "largest_move_of_the_host_A": 0.08, "guest_Bader_charge_e": 0.04, "change_in_work_function_eV": 0.01, "segregation_energy_eV": -2.38}, "change_in_work_of_separation_eV_per_guest": {"r²SCAN": -1.33, "PBEsol": -1.33, "RPBE": -1.23}, "at_this_coverage": {"r²SCAN": {"J_m2": -0.23, "percent_of_the_clean_work": -4.5}}, "agreement": "The methods agree on the sign. In r²SCAN, PBEsol and RPBE it lowers the work of this parting, which isn't the easiest. They span 0.10 eV, or 8% of the largest."}, "notes_on_the_results": {"doubts": ["In r²SCAN, on the faces, the cell without the guest is magnetic, which may be an artefact."]}}, "structure": {"about": "The lowest form at the boundary, relaxed in r²SCAN, in Å, from the guest outwards. The boundary is normal to z.", "cell": [[8.669, 6.17, 0.0], [-6.474, 6.17, 0.0], [0.0, 0.0, 24.867]], "atoms": "Ge 0.00 0.00 0.00; Ru 0.36 -0.41 -2.34; Ru 0.72 1.90 1.52; Ru -0.72 -0.24 2.44; Ru 1.07 -1.93 1.33; Ru -1.02 2.36 -0.46; Ru -2.54 0.22 0.62; Ru 2.56 0.19 0.65; Ru -1.48 -2.26 0.53; Ru 1.70 1.82 -1.29; Ru -2.22 -0.73 -1.58; Ru 2.85 -0.73 -1.62; Ru -1.82 2.14 2.22; Ru 1.81 0.04 3.12; Ru -1.49 1.25 -3.21; Ru 0.43 -3.82 -0.47; Ru 1.45 -2.75 -2.43; Ru -3.39 1.79 -1.26; Ru -1.10 -2.54 -3.10; Ru 0.03 3.40 -2.45; Ru 3.62 -2.21 0.54; Ru 1.05 1.52 -3.92; Ru 0.00 1.70 4.09; Ru 0.37 -2.07 3.94; Ru 3.25 2.14 2.22; Ru -0.39 4.26 1.36; Ru -3.25 0.04 3.11; Ru -2.16 -2.36 3.21; Ru 2.18 3.94 0.54; Ru -0.39 -4.03 2.22; Ru -4.02 -1.91 1.37; Ru 4.07 2.40 -0.47; Ru 2.18 -0.85 -4.18; Ru -0.36 -0.56 -4.85; Ru 2.89 -2.37 3.21; Ru -4.34 1.87 1.47; Ru 3.58 1.24 -3.21; Ru -1.92 -4.40 -1.27; Ru 4.32 -0.26 2.44; Ru 5.01 -0.06 -0.13; Ru -5.12 -0.07 -0.12; Ru -2.86 -0.85 -4.19; Ru -3.59 -2.77 -2.44; Ru 1.46 3.80 3.21; Ru -1.44 -0.43 4.97; Ru -4.66 -0.44 -2.40; Ru -2.89 -4.27 1.47; Ru 2.54 3.62 -3.11; Ru 3.96 -2.54 -3.11; Ru -2.52 1.99 4.82; Ru 1.08 -0.11 5.69; Ru -1.07 4.10 3.95; Ru 2.53 1.99 4.82; Ru -4.00 1.53 -3.94; Ru 1.43 5.43 -1.62; Ru 0.72 -2.97 -4.98; Ru -0.05 -4.93 -3.21; Ru 5.44 -0.44 -2.38; Ru -0.70 3.19 -4.99; Ru -1.10 -5.98 0.65; Ru 3.61 -0.42 4.98; Ru -5.78 -0.25 2.44; Ru -2.16 1.09 -5.84; Ru -1.09 -4.17 4.82; Ru -4.68 -2.07 3.96; Ru -1.79 -2.68 -5.71; Ru 2.89 1.09 -5.83; Ru -2.56 -4.65 -3.94; Ru -5.04 1.70 4.10; Ru 2.16 -2.53 5.84; Ru 5.05 1.70 4.10; Ru 0.36 1.38 -6.59; Ru 4.69 -0.56 -4.87; Ru 0.77 5.31 -4.19; Ru 0.73 3.64 5.84; Ru -0.74 1.53 6.72; Ru 1.84 3.49 -5.71; Ru -3.97 -0.11 5.69; Ru 1.44 -1.04 -6.73; Ru -0.37 -2.24 6.59; Ru -2.89 -2.53 5.84; Ru 3.26 -2.68 -5.71; Ru -4.32 -2.98 -4.99; Ru -5.41 -0.56 -4.88; Ru 6.85 0.04 3.12; Ru -1.08 -0.73 -7.44; Ru -3.60 -1.04 -6.73; Ru -0.73 -5.08 -5.84; Ru 1.79 1.83 7.44; Ru -1.79 3.92 6.59; Ru -2.17 -0.59 7.56; Ru 2.88 -0.59 7.56; Ru 4.31 1.53 6.72; Ru 0.69 -4.64 6.72; Ru -6.49 -0.42 4.99; Ru -4.68 1.38 -6.59; Ru -0.01 -3.15 -7.61; Ru 0.33 -0.30 8.24; Ru -1.43 3.02 -7.61; Ru -3.26 1.83 7.44; Ru 3.25 3.92 6.59; Ru 6.12 -0.11 5.69; Ru 0.02 5.13 -6.74; Ru 3.96 -0.73 -7.45; Ru 5.41 1.38 -6.59; Ru 2.16 0.91 -8.48; Ru -1.83 -4.34 7.44; Ru 3.61 3.02 -7.61; Ru -2.89 0.91 -8.48; Ru 1.47 -2.67 8.49; Ru 1.09 3.31 -8.33; Ru 2.52 -2.86 -8.33; Ru -2.53 -2.86 -8.33; Ru 0.04 3.50 8.49; Ru -0.36 1.20 -9.21; Ru 0.72 -1.20 -9.31; Ru -4.72 -0.29 8.24; Ru 1.45 5.58 7.56; Ru -1.44 1.39 9.32; Ru -1.05 -2.39 9.22; Ru -3.58 -2.67 8.49; Ru -6.13 -0.73 -7.45; Ru 5.38 -0.29 8.24; Ru -1.46 -5.26 -8.48; Ru 3.61 1.40 9.32; Ru 1.07 1.62 9.99; Ru -1.79 -0.91 -9.99; Ru 2.57 3.78 9.23; Ru 2.14 -0.71 10.05; Ru 4.00 -2.39 9.23; Ru -4.32 -1.20 -9.31; Ru 4.68 1.20 -9.21; Ru -0.01 -4.77 9.32; Ru -2.91 -0.71 10.05; Ru 3.25 -0.91 -9.99; Ru -5.41 1.20 -9.21; Ru -0.71 -3.30 -10.21; Ru -2.14 2.87 -10.21; Ru -0.32 -0.41 10.82; Ru -3.98 1.62 9.99; Ru 2.91 2.87 -10.21; Ru 5.77 -1.20 -9.31; Ru 1.48 0.75 -11.07; Ru -2.56 -4.55 9.99; Ru 0.38 3.13 -10.96; Ru 1.83 5.26 -9.99; Ru 0.71 5.46 10.05; Ru 1.81 -3.04 -10.96; Ru 0.82 -2.94 11.17; Ru -0.61 3.23 11.17; Ru -3.57 0.75 -11.07; Ru 4.73 -0.41 10.82; Ru -3.24 -3.04 -10.96; Ru 0.00 -1.36 -11.78; Ru -1.09 1.05 -11.88; Ru -5.36 -0.41 10.82; Ru -4.23 -2.94 11.17; Ru 2.08 2.61 11.96; Ru 3.96 1.05 -11.88; Ru -1.54 -3.56 11.96; Ru -2.97 2.61 11.96; Ru -2.47 -1.10 12.31; Ru 2.58 -1.10 12.31; Ru 6.53 0.75 -11.07; Ru -5.05 -1.36 -11.78; Ru 5.05 -1.36 -11.78; Ru 0.34 -5.12 -11.88; Ru 1.15 5.07 12.31"}, "run_times": ["relaxations with the learned potential PET-MAD, which propose the guest's sites, 3 runs (96 to 168 atoms): 134 to 264 s each on 16 vCPUs (AMD EPYC, Intel Xeon).", "r²SCAN relaxation, 3 runs (96 to 97 atoms): 79 to 244 s each on 8 vCPUs (AMD EPYC, Intel Xeon).", "r²SCAN single point, with a search for lower electronic states, in the DFT code, 2 runs (96 atoms): 659 to 893 s each on 8 vCPUs (AMD EPYC).", "PBEsol stresses of the perfect crystal, for its lattice, in the DFT code (2 atoms): 13 s on 16 vCPUs (AMD EPYC).", "PBEsol single point, with a search for lower electronic states, in the DFT code, 2 runs (96 atoms): 295 to 774 s each on 8 vCPUs (AMD EPYC, Intel Xeon).", "RPBE stresses of the perfect crystal, for its lattice, in the DFT code (2 atoms): 13 s on 16 vCPUs (AMD EPYC).", "RPBE single point, with a search for lower electronic states, in the DFT code, 2 runs (96 atoms): 255 to 1,174 s each on 8 vCPUs (AMD EPYC, Intel Xeon).", "r²SCAN relaxation, 9 runs (168 atoms): 250 to 746 s each on 16 vCPUs (AMD EPYC, AMD EPYC 9755, Intel Xeon, Intel Xeon 6975P-C).", "r²SCAN single point, with a search for lower electronic states, in the DFT code (168 atoms): 1,562 s on 16 vCPUs (Intel Xeon).", "r²SCAN single point, with a search for lower electronic states, in the DFT code, 13 runs (168 to 169 atoms): 59 to 253 s each on one H100.", "PBEsol single point, with a search for lower electronic states, in the DFT code, 3 runs (168 to 169 atoms): 32 to 65 s each on one H100.", "PBEsol single point, with a search for lower electronic states, in the DFT code (168 atoms): 880 s on 16 vCPUs (AMD EPYC).", "RPBE single point, with a search for lower electronic states, in the DFT code, 3 runs (168 to 169 atoms): 28 to 125 s each on one H100.", "RPBE single point, with a search for lower electronic states, in the DFT code (168 atoms): 891 s on 16 vCPUs (AMD EPYC).", "r²SCAN relaxation, 2 runs (168 atoms): 35 to 38 s each on one H200.", "r²SCAN relaxation, in which at least one calculation stopped for want of memory, 3 runs: 394 to 1,792 s each on 16 vCPUs (AMD EPYC).", "r²SCAN relaxation, 2 runs (168 to 169 atoms): 1,238 to 1,544 s each on 32 vCPUs (AMD EPYC).", "r²SCAN relaxation, 5 runs (168 to 169 atoms): 36 to 78 s each on one H100.", "r²SCAN single point, with a search for lower electronic states, in the DFT code, 2 runs (168 atoms): 192 to 239 s each on one H200.", "PBEsol single point, with a search for lower electronic states, in the DFT code (168 atoms): 38 s on one H200.", "RPBE single point, with a search for lower electronic states, in the DFT code (168 atoms): 48 s on one H200."]}